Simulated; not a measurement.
{"series": "Adsorption of the hydrides of Si, P, S and Cl on fluorinated anatase TiO₂(101), with 5.2 terminal F and 5.2 bridging F per nm², beyond DFT", "what_changes": "the element", "about": "These values are gathered from the members' own records, and the series may have further members that aren't given here. A pair of members is compared in the methods that have both. The methods disagree on it if two put it in opposite orders, each by more than any stated margin, and it's otherwise too close to tell if one is within that margin. Signs are counted likewise. A percentage is null where the mean size is within the margin. Agreement between methods doesn't show that they're right.", "quantities": [{"quantity": "adsorption energy, in eV", "methods_and_checks": ["Plane-wave PAW DFT, with one adsorbate in a periodic slab's cell. A learned potential proposed the poses, r²SCAN+rVV10 relaxed the best, and the other functionals took its lowest structure, which they relaxed again on metals and left as it was elsewhere, so another form may be lower in them. Each value is for the lowest structure found in which the adsorbate stays whole, counted from the clean slab and the free adsorbate, and is negative for binding. A member that reacted in every start, or in effect in its lowest structure, is missing. Reactions weren't searched for and no barrier was calculated, so a member with no remark on a lower product may be only metastable too. Members can also differ in their cell, as each one's coverage shows, and unlike surfaces in their slab's thickness and in how fully they're ended. The methods beyond DFT are single points on r²SCAN+rVV10's structures. The RPA takes the whole slab and PBEsol's orbitals, and rSE adds renormalised single excitations. A CCSD(T)-corrected value is RPA+rSE's on the slab, or failing that r²SCAN+rVV10's, plus CCSD(T)'s difference from it on a capped cluster."], "members": [{"member": "SiH4", "note": "0.9 per nm²; no bond to the surface; in r²SCAN+rVV10 its class is unchecked against measurements; in RPA+rSE its class is unchecked against measurements", "RPA+rSE": -0.2, "RPA": -0.14, "r²SCAN+rVV10": -0.19, "rev-vdW-DF2": -0.15, "RPBE-D3": -0.2, "HSE06-D3": -0.26, "ωB97M-V": -0.2}, {"member": "HCl", "note": "0.9 per nm²; hydrogen-bonded; in r²SCAN+rVV10 its class is unchecked against measurements; in RPA+rSE its class is unchecked against measurements", "RPA+rSE": -0.22, "RPA": -0.15, "r²SCAN+rVV10": -0.21, "rev-vdW-DF2": -0.17, "RPBE-D3": -0.19, "HSE06-D3": -0.24, "ωB97M-V": -0.2}], "agreement": {"margin": 0.05, "all methods": {"on_each_member's_sign": {"agree": 2, "disagree": 0}, "on_each_pair's_order": {"agree": 0, "disagree": 0, "too_close_to_tell": 1}}, "RPA against RPA+rSE": {"on_each_member's_sign": {"agree": 2, "disagree": 0}, "on_each_pair's_order": {"agree": 0, "disagree": 0, "too_close_to_tell": 1}, "mean_difference": 0.065, "mean_absolute_difference_as_percent_of_the_mean_size": 31.0, "mean_absolute_difference_in_changes_between_members_as_percent_of_their_mean_size": null}, "r²SCAN+rVV10 against RPA+rSE": {"on_each_member's_sign": {"agree": 2, "disagree": 0}, "on_each_pair's_order": {"agree": 0, "disagree": 0, "too_close_to_tell": 1}, "mean_difference": 0.01, "mean_absolute_difference_as_percent_of_the_mean_size": 4.8, "mean_absolute_difference_in_changes_between_members_as_percent_of_their_mean_size": null}, "rev-vdW-DF2 against RPA+rSE": {"on_each_member's_sign": {"agree": 2, "disagree": 0}, "on_each_pair's_order": {"agree": 0, "disagree": 0, "too_close_to_tell": 1}, "mean_difference": 0.05, "mean_absolute_difference_as_percent_of_the_mean_size": 23.8, "mean_absolute_difference_in_changes_between_members_as_percent_of_their_mean_size": null}, "RPBE-D3 against RPA+rSE": {"on_each_member's_sign": {"agree": 2, "disagree": 0}, "on_each_pair's_order": {"agree": 0, "disagree": 0, "too_close_to_tell": 1}, "mean_difference": 0.015, "mean_absolute_difference_as_percent_of_the_mean_size": 7.1, "mean_absolute_difference_in_changes_between_members_as_percent_of_their_mean_size": null}, "HSE06-D3 against RPA+rSE": {"on_each_member's_sign": {"agree": 2, "disagree": 0}, "on_each_pair's_order": {"agree": 0, "disagree": 0, "too_close_to_tell": 1}, "mean_difference": -0.04, "mean_absolute_difference_as_percent_of_the_mean_size": 19.0, "mean_absolute_difference_in_changes_between_members_as_percent_of_their_mean_size": null}, "ωB97M-V against RPA+rSE": {"on_each_member's_sign": {"agree": 2, "disagree": 0}, "on_each_pair's_order": {"agree": 0, "disagree": 0, "too_close_to_tell": 1}, "mean_difference": 0.01, "mean_absolute_difference_as_percent_of_the_mean_size": 4.8, "mean_absolute_difference_in_changes_between_members_as_percent_of_their_mean_size": null}}}]}